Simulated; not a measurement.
{"material": "R-3m PtCoO₂(01-12) on F-43m NbFeSb(110)", "family": "metals on semiconductors and insulators", "design": {"substrate": "NbFeSb", "film": "PtCoO2", "fit": 1}, "method": "One abrupt interface between two stoichiometric slabs in vacuum, at 0 K, with the film strained to the substrate. Indices are on the axes of each space group's standard setting. Each crystal was relaxed beforehand in r²SCAN+rVV10 in VASP. The learned potential PET-MAD ranked its faces and endings, and with D3 chose the arrangement, and but for magnetic metals and some other magnets set the film's thinning and inner displacements and each slab's far face, which DFT holds as they are. r²SCAN+rVV10 in our DFT code (PAW, 480 eV, dipole correction) relaxed up to 6 Å on each side of the interface, and the same atoms of each slab alone, for up to three pairs of endings. The values are those of the pair with the highest work of separation less the cost of its two cuts, which is the potential's less what the bare slabs gain in DFT. Band edges are those of the unstrained bulk crystals in HSE06, plus any spin–orbit shift from r²SCAN in VASP, lined up by the atoms' potentials in each slab's middle, and followed to the interface along any field there.", "check_against_measurements": {"summary": "The barriers were compared with published measurements on 249 pairs, whatever face was measured and with a pair's two barriers related by its measured gap, and were 0.45 eV off for electrons and 0.53 for holes (root mean square), with the largest misses on wide gaps. Their differences between two substrates under one metal beat predicting none, though for electrons only narrowly without the gaps of over 5 eV, but those between two metals on one substrate didn't: they were 0.44 eV off against 0.38, though 70% of those measured at 0.2 eV or more had the right sign. The works were compared with those of 62 pairs, mostly from liquid drops on ceramics or glass and then raised by 28% (the median by which the solid metals' calculated surface energies exceed their liquids' measured surface tensions), and were 0.76 J/m² too high on average, most of all on nitrides, SiC and diamond, and their differences were worse than predicting none (1.04 against 0.54 J/m²). The dipole is unchecked. Where two metals' barriers were calculated to differ by 0.65 eV or more, the measured difference was typically a third of that, so a ranking of metals is the calculation's, and may not hold in real contacts. The 25 electron barriers that were calculated at 0.6 eV or less, with 1.5 eV or more for holes, were 0.5 eV too low on average. About a fifth of the library was added after this comparison: most of its magnets, ordered alloys and semimetals, every crystal of over 24 atoms, and those with Pr, Nd or a noble gas. Eleven electron barriers with those metals, seven of them Cr's, were then 0.77 eV off, or 0.43 without Cr on BN, which was 2.2 eV too low. Three more were stopped unfinished.", "properties": {"electron barrier": {"bar": "missed, with an error in a change of substrate of 0.63 eV, against a bar of 0.40 and 1.31 for predicting no change", "least_change_taken_as_resolved": "0.65 eV"}, "hole barrier": {"bar": "missed, with an error in a change of substrate of 0.80 eV, against a bar of 0.40 and 1.71 for predicting no change", "least_change_taken_as_resolved": "0.8 eV"}}, "failed": {"a barrier's change between two metals on one substrate": "an error of 0.44 eV, against a bar of 0.40 and 0.38 for predicting no change", "work of separation": "an error in a change of 1.04 J/m², against a bar of 0.45 and 0.54 for predicting no change"}}, "warnings": ["Nothing tests how far the two crystals would react in time, or whether this interface could be grown. Other faces, endings or oxygen contents can give very different values."], "caution": "Some of these results are doubtful; see the notes after them.", "substrate": {"formula": "NbFeSb", "space_group": "F-43m", "lattice_lengths_A": [5.91, 5.91, 5.91], "face": "(110)", "cells_in_the_ending": 1, "outer_planes_before_relaxing": "NbFeSb, NbFeSb at 2.1 Å", "on_the_relaxed_bare_face": "each element's outermost atom lies at a depth of 0.0 Å for Sb, 0.3 Å for Nb and 0.3 Å for Fe", "hse06_gap_eV": 1.26, "r2scan_rvv10_gap_without_spin_orbit_coupling_eV": 0.75, "spin_orbit_coupling_included": true, "bare_ionisation_energy_eV": 4.71, "bare_electron_affinity_eV": 3.45}, "film": {"formula": "PtCoO2", "space_group": "R-3m", "lattice_lengths_A": [2.815, 2.815, 17.819], "face": "(01-12)", "cells_in_the_ending": 1, "outer_planes_before_relaxing": "O, PtCo at 0.5 Å, O at 1.1 Å, O at 2.4 Å", "on_the_relaxed_bare_face": "each element's outermost atom lies at a depth of 0.0 Å for O, 0.6 Å for Co and 0.7 Å for Pt", "note": "The lattice lengths are the unstrained crystal's, and the bare levels the strained film's.", "bare_work_function_eV": 5.26}, "fit": "3 cells of PtCoO₂(01-12) on 2 of NbFeSb(110), with [01-1-1] along [001], in 49.4 Å² and 126 atoms; the film is strained by −1.0% and −4.0% in the plane and +2.6% along its normal", "values": {"electron_barrier_eV": 0.67, "hole_barrier_eV": 0.59, "work_of_separation_J_per_m2": 3.0, "shortest_distance_across_A": 2.03, "interface_dipole_eV": 1.14}, "standard_errors": {}, "definitions": {"electron_barrier_eV": "The substrate's conduction edge less the Fermi level.", "hole_barrier_eV": "The Fermi level less the substrate's valence edge.", "work_of_separation_J_per_m2": "The energy to part the interface into two relaxed slabs, with the film still strained.", "shortest_distance_across_A": "The shortest distance between an atom of the substrate and one of the film.", "interface_dipole_eV": "How far joining raises the film's levels against the substrate's, from where a common vacuum level puts them."}, "search": ["the learned potential PET-MAD, with D3's dispersion, relaxed 32 placings, and has a work of separation of 3.17 J/m² for this one", "NbFeSb ends, before relaxing and in one cell of its face, in NbFeSb, NbFeSb at 2.1 Å", "PtCoO₂ ends, before relaxing and in one cell of its face, in O, PtCo at 0.5 Å, O at 1.1 Å, O at 2.4 Å"], "other_endings": [], "bonding": "shortest distance across 2.03 Å (O–Nb, the film's atom first); contacts within 1.17 times their covalent radii and 0.7 Å of both atoms' shortest: O–Nb 6.1 per nm² at 2.03–2.22 Å, Co–Sb 4.0 per nm² at 2.60–2.61 Å, Pt–Fe 6.1 per nm² at 2.61–2.92 Å, Co–Nb 2.0 per nm² at 2.79 Å, Pt–Sb 4.0 per nm² at 3.19–3.21 Å", "structure": {"cell_A": [[0.0, 5.91, 0.0], [-8.358, 0.0, 0.0], [0.0, 0.0, 48.0]], "symbols": "Nb Fe Sb Nb Fe Sb Nb Fe Sb Nb Fe Sb Nb Fe Sb Nb Fe Sb Nb Fe Sb Nb Fe Sb Nb Fe Sb Nb Fe Sb Nb Fe Sb Nb Fe Sb Nb Fe Sb Nb Fe Sb Nb Fe Sb Nb Fe Sb Nb Fe Sb Nb Fe Sb Nb Fe Sb Nb Fe Sb Nb Fe Sb Nb Fe Sb O Co Pt O O Co Pt O O Co Pt O O Co Pt O O Co Pt O O Co Pt O O Co Pt O O Co Pt O O Co Pt O O Co Pt O O Co Pt O O Co Pt O O Co Pt O O Co Pt O O Co Pt O", "substrate_atoms": 66, "positions_from_the_learned_potential_A": [[-4.18, 0.05, 7.49], [-2.09, 1.48, 7.56], [-4.18, 3.04, 7.2], [-2.09, 2.96, 9.4], [-4.18, 4.49, 9.46], [-2.09, 0.0, 9.53], [-4.18, 0.02, 11.59], [-2.09, 1.49, 11.6], [-4.18, 2.97, 11.53], [-2.09, 2.96, 13.66], [-4.18, 4.43, 13.66], [-2.09, 5.91, 13.66], [-4.18, 0.0, 15.75], [-2.09, 1.48, 15.75], [-4.18, 2.96, 15.75], [-2.09, 2.96, 17.84], [-4.18, 4.43, 17.84], [-2.09, 0.0, 17.84], [-4.18, 0.0, 19.92], [-2.09, 1.48, 19.92], [-4.18, 2.96, 19.92], [-2.09, 2.96, 22.01], [-4.18, 4.43, 22.01], [-2.09, 0.0, 22.01], [-4.15, 0.01, 24.1], [-2.08, 1.47, 24.12], [-4.17, 2.96, 24.11], [-2.12, 3.0, 26.27], [-4.15, 4.46, 26.17], [-2.04, 0.04, 26.28], [-4.2, 0.12, 28.21], [-2.22, 1.57, 28.33], [-4.33, 2.99, 28.25], [-0.0, 0.05, 7.49], [-6.27, 1.48, 7.56], [-0.0, 3.04, 7.2], [-6.27, 2.96, 9.4], [-8.36, 4.49, 9.46], [-6.27, 0.0, 9.53], [-8.36, 0.02, 11.59], [-6.27, 1.49, 11.6], [-0.0, 2.97, 11.53], [-6.27, 2.96, 13.66], [0.0, 4.43, 13.66], [-6.27, 5.91, 13.66], [-8.36, 0.0, 15.75], [-6.27, 1.48, 15.75], [0.0, 2.96, 15.75], [-6.27, 2.96, 17.84], [-8.36, 4.43, 17.84], [-6.27, 0.0, 17.84], [0.0, 0.0, 19.92], [-6.27, 1.48, 19.92], [-8.36, 2.96, 19.92], [-6.27, 2.96, 22.01], [0.0, 4.43, 22.01], [-6.27, 0.0, 22.01], [-0.02, 0.01, 24.1], [-6.28, 1.49, 24.05], [-0.03, 2.97, 24.12], [-6.28, 2.93, 26.14], [-0.01, 4.43, 26.24], [-6.27, 5.86, 26.09], [-8.13, 5.74, 28.38], [-6.27, 1.43, 28.04], [-8.33, 2.79, 28.25], [-6.55, 0.91, 40.8], [-5.16, 1.93, 40.19], [-6.55, 4.99, 40.14], [-6.55, 3.09, 39.63], [-5.16, 1.46, 38.39], [-6.55, 2.54, 37.81], [-5.16, 5.5, 37.77], [-5.16, 3.62, 37.21], [-6.55, 1.98, 36.0], [-5.16, 3.07, 35.41], [-6.55, 0.11, 35.41], [-6.55, 4.15, 34.8], [-5.16, 2.51, 33.61], [-6.55, 3.58, 32.98], [-5.17, 0.63, 33.04], [-5.18, 4.69, 32.41], [-6.53, 3.0, 31.14], [-5.15, 4.09, 30.49], [-6.53, 1.09, 30.6], [-6.61, 5.15, 29.84], [-0.98, 0.91, 40.8], [-7.94, 1.93, 40.19], [-0.98, 4.99, 40.14], [-0.98, 3.09, 39.63], [-7.94, 1.46, 38.39], [-0.98, 2.54, 37.81], [-7.95, 5.5, 37.77], [-7.94, 3.62, 37.21], [-0.98, 1.98, 36.0], [-7.94, 3.07, 35.41], [-0.98, 0.11, 35.41], [-0.98, 4.16, 34.81], [-7.94, 2.5, 33.61], [-0.98, 3.59, 33.01], [-7.94, 0.62, 33.03], [-7.94, 4.67, 32.4], [-0.99, 3.02, 31.22], [-7.96, 4.05, 30.52], [-0.99, 1.13, 30.66], [-0.99, 5.18, 29.96], [-3.76, 0.91, 40.8], [-2.37, 1.93, 40.19], [-3.77, 4.99, 40.14], [-3.76, 3.09, 39.63], [-2.37, 1.46, 38.39], [-3.76, 2.54, 37.81], [-2.37, 5.5, 37.77], [-2.37, 3.62, 37.21], [-3.76, 1.98, 36.0], [-2.37, 3.07, 35.41], [-3.76, 0.11, 35.41], [-3.77, 4.16, 34.82], [-2.38, 2.51, 33.62], [-3.77, 3.61, 33.01], [-2.36, 0.63, 33.07], [-2.37, 4.69, 32.43], [-3.78, 3.07, 31.23], [-2.38, 4.08, 30.57], [-3.73, 1.17, 30.72], [-3.76, 5.23, 30.01]], "relaxed_positions_A": [[-4.18, 0.05, 7.49], [-2.09, 1.48, 7.56], [-4.18, 3.04, 7.2], [-2.09, 2.96, 9.4], [-4.18, 4.49, 9.46], [-2.09, 0.0, 9.53], [-4.18, 0.02, 11.59], [-2.09, 1.49, 11.6], [-4.18, 2.97, 11.53], [-2.09, 2.96, 13.66], [-4.18, 4.43, 13.66], [-2.09, 5.91, 13.66], [-4.18, 0.0, 15.75], [-2.09, 1.48, 15.75], [-4.18, 2.96, 15.75], [-2.09, 2.96, 17.84], [-4.18, 4.43, 17.84], [-2.09, 0.0, 17.84], [-4.18, 0.0, 19.92], [-2.09, 1.48, 19.92], [-4.18, 2.96, 19.92], [-2.09, 2.96, 22.01], [-4.18, 4.43, 22.01], [-2.09, 0.0, 22.01], [-4.14, 0.01, 24.1], [-2.08, 1.47, 24.13], [-4.16, 2.96, 24.1], [-2.11, 3.0, 26.26], [-4.14, 4.47, 26.17], [-2.04, 0.06, 26.28], [-4.2, 0.12, 28.2], [-2.19, 1.61, 28.36], [-4.32, 3.01, 28.24], [-0.0, 0.05, 7.49], [-6.27, 1.48, 7.56], [-0.0, 3.04, 7.2], [-6.27, 2.96, 9.4], [-8.36, 4.49, 9.46], [-6.27, 0.0, 9.53], [-8.36, 0.02, 11.59], [-6.27, 1.49, 11.6], [-0.0, 2.97, 11.53], [-6.27, 2.96, 13.66], [0.0, 4.43, 13.66], [-6.27, 5.91, 13.66], [-8.36, 0.0, 15.75], [-6.27, 1.48, 15.75], [0.0, 2.96, 15.75], [-6.27, 2.96, 17.84], [-8.36, 4.43, 17.84], [-6.27, 0.0, 17.84], [0.0, 0.0, 19.92], [-6.27, 1.48, 19.92], [-8.36, 2.96, 19.92], [-6.27, 2.96, 22.01], [0.0, 4.43, 22.01], [-6.27, 0.0, 22.01], [-0.02, 0.01, 24.09], [-6.28, 1.49, 24.07], [-0.02, 2.97, 24.11], [-6.27, 2.93, 26.14], [0.01, 4.45, 26.25], [-6.26, 5.87, 26.09], [-8.15, 5.75, 28.36], [-6.24, 1.42, 28.08], [-8.31, 2.82, 28.24], [-6.58, 0.87, 40.82], [-5.18, 1.89, 40.22], [-6.58, 4.95, 40.16], [-6.58, 3.05, 39.65], [-5.18, 1.41, 38.42], [-6.58, 2.5, 37.84], [-5.19, 5.45, 37.79], [-5.18, 3.58, 37.23], [-6.58, 1.93, 36.02], [-5.18, 3.02, 35.43], [-6.58, 0.07, 35.43], [-6.58, 4.11, 34.83], [-5.18, 2.47, 33.63], [-6.57, 3.54, 33.0], [-5.19, 0.58, 33.07], [-5.2, 4.65, 32.43], [-6.56, 2.96, 31.18], [-5.17, 4.03, 30.48], [-6.57, 1.04, 30.64], [-6.65, 5.11, 29.86], [-1.0, 0.87, 40.82], [-7.97, 1.89, 40.22], [-1.01, 4.95, 40.16], [-1.0, 3.05, 39.65], [-7.97, 1.41, 38.42], [-1.0, 2.5, 37.84], [-7.97, 5.45, 37.79], [-7.97, 3.58, 37.23], [-1.0, 1.93, 36.02], [-7.97, 3.02, 35.43], [-1.0, 0.07, 35.43], [-1.0, 4.11, 34.84], [-7.97, 2.46, 33.63], [-1.0, 3.56, 33.02], [-7.97, 0.58, 33.06], [-7.96, 4.63, 32.43], [-1.02, 2.97, 31.24], [-7.99, 4.01, 30.53], [-1.01, 1.08, 30.72], [-1.0, 5.14, 29.97], [-3.79, 0.87, 40.82], [-2.4, 1.89, 40.22], [-3.79, 4.95, 40.16], [-3.79, 3.05, 39.65], [-2.4, 1.41, 38.42], [-3.79, 2.5, 37.84], [-2.4, 5.45, 37.79], [-2.4, 3.58, 37.23], [-3.79, 1.93, 36.02], [-2.4, 3.02, 35.43], [-3.79, 0.07, 35.43], [-3.79, 4.11, 34.84], [-2.4, 2.47, 33.63], [-3.8, 3.57, 33.02], [-2.39, 0.59, 33.07], [-2.39, 4.65, 32.43], [-3.8, 3.02, 31.24], [-2.4, 4.01, 30.54], [-3.79, 1.12, 30.75], [-3.77, 5.18, 30.0]], "largest_force_eV_per_A": 0.059}, "notes_on_the_results": {"known_limit": "Against measurements of liquid metals on crystals with a gap, this method's works of separation did worse than predicting no change. They are those of ideal, clean faces, and can be many times the measured ones, above all on diamond, SiC and nitrides. Our DFT code often warns that a k-mesh, which is shifted off Γ, lacks the crystal's symmetry. For 107 bulk crystals with that warning, the HSE06 gaps were within 0.1 eV of VASP's. Its effect on the slabs is untested. ", "warnings": ["The slab of NbFeSb carries a field, by which its levels are put 0.13 eV lower at the interface than in its middle. The values are less sure for that.", "Alone, the slab of NbFeSb has states deep in its gap, as a face that isn't fully reconstructed does. Its bare levels, the dipole and the work may therefore be far from a real surface's, and so may the line-up where the crystals hardly bond."]}, "run_times": ["structure search with the learned potential PET-MAD and D3 (126 atoms): 183 s on 16 vCPUs (Intel Xeon).", "r²SCAN+rVV10 potentials and edges of a bulk crystal in our DFT code (3 atoms): 3 s on 16 vCPUs (AMD EPYC).", "HSE06 band edges of a bulk crystal in our DFT code (3 atoms): 11 s on 16 vCPUs (AMD EPYC).", "r²SCAN+rVV10 relaxation of a slab in our DFT code, 3 runs (60 to 126 atoms): 80 to 437 s each on 16 vCPUs (AMD EPYC, Intel Xeon).", "r²SCAN+rVV10 single point of a slab in our DFT code, 3 runs (60 to 126 atoms): 45 to 368 s each on 16 vCPUs (AMD EPYC, Intel Xeon)."]}